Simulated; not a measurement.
{"subject": "Diffusion of Si along the Σ3 (111)[1-10] symmetric tilt boundary of Rh (fcc)", "series": ["Solutes and the host's own atoms diffusing along the Σ3 (111)[1-10] symmetric tilt boundary of Rh (fcc), in which the moving element changes", "Diffusion of Si along grain boundaries of Rh (fcc), in which the boundary changes", "Diffusion of Si along the Σ3 (111)[1-10] symmetric tilt boundary of metals, in which the host changes"], "method": "Plane-wave PAW r²SCAN, at a cutoff of 450 eV, with no spin–orbit coupling, zero-point energy, tunnelling or entropy. The periodic cell has 144 sites and one defect, 9.3 Å from its images. Its size is fixed, as are the atoms at its second boundary, 13.2 Å away. The perfect crystal's cell has 108 sites, and meshes that are about as dense. A learned potential proposed the defect's forms and the hops between them, some of several atoms at once, within about 4.5 Å of the boundary. An optimiser of ours then relaxed on r²SCAN's forces the forms that might be lowest, and the forms and saddles of the lowest routes, aiming at 0.03 eV/Å, on 6 k-points and with a Gaussian smearing of 0.25 eV. Those runs had no spin. Hops in which atoms pass from site to site in a ring round the cell were left out. Each relaxed hop was traced from end to end, in steps that move no atom by more than about 1 Å, so a short one may have no points but its ends and its top. No frequencies were calculated. Each energy is a single point on 30 k-points, with a search for lower electronic states, extrapolated from a smearing of 0.15 eV. There the program solves a few k-points and interpolates to the rest, and the search's trials take a coarser mesh. The other methods are such single points on r²SCAN's deciding structures, on 30 k-points, scaled to their own volume of Rh: PBEsol (360 eV, lengths × 0.9943) and RPBE (360 eV, lengths × 1.0142). Lengths, charges and moments are r²SCAN's. A route is a chain of hops that carries Si on without end, at least partly along the named direction, and its migration barrier is its highest point over that defect's lowest form. A guest and its vacancy or extra atom travel together, within about half the cell's width, so routes on which they part are left out. Each activation energy counts from the lowest state in its own cell, so where the boundary binds the mover it can have a higher one than the crystal and still carry more. An activation energy adds the cost of forming that defect from the lowest state of Si in the same cell, with the host's atoms taken from or given to the perfect crystal.", "known_errors": "In random cases without a gap, a second search, twice as hard and on another potential, changed the easiest direction's value by 0.03 eV on average (2% of the mean value), and by over 0.1 eV in 4 of 32, and the other direction's by 0.02 eV on average (1% of the mean value), and by over 0.1 eV in 3 of 32. In tests, mostly of metals' grain boundaries, a new search in a cell of about twice the area changed the easiest direction's value by 0.15 eV on average (8% of the mean value), and by over 0.1 eV in 7 of 12, and the other direction's by 0.13 eV on average (6% of the mean value), and by over 0.1 eV in 3 of 11. One ordered boundary or interface at 0 K isn't a real one, which is more disordered and has many routes.", "lab_check": "This sort missed its lab check, of activation energies in metals. Differences between guests in one metal were off by 0.41 eV, or 148% of their measured size. Differences between metals' self-diffusion were off by 0.50 eV, or 54% of their measured size. Most guests' measurements are of the triple product, which includes segregation, and were compared with the route's top over the guest in the perfect crystal. The median of three of our higher-energy boundaries stood for a polycrystal. Each was taken in its easiest direction, though a real polycrystal needs the harder ones too.", "clean_boundary": {"method": "r²SCAN", "crystal": "fcc", "sigma": 3, "disorientation_deg": 60.0, "energy_J_m2": 0.133, "excess_volume_A": 0.0, "work_of_separation_J_m2": 4.39, "roomiest_hole_radius_A": 1.9, "roomiest_hole_radius_in_the_bulk_A": 1.9, "repeat_in_coincidence_cells": 1, "found_by": "A search of 3,485 trials on interatomic potentials, ranked by the learned PET-MAD, varied the grains' slide, the boundary's number of atoms and its repeat, at the crystal's composition. r²SCAN relaxed the lowest candidates, and this is the lowest of those that ended soundly, or the simplest that ties with it."}, "in_the_perfect_crystal": [{"defect": "Si on a site", "searched": {"PET-MAD": {"starts": 5, "forms": 1}, "r²SCAN": {"forms": 1}}, "forms": [{"form": "A", "Si": {"neighbours_A": {"Rh": [2.66, 2.66, 2.66, 2.66, 2.66, 2.66, 2.66, 2.66, 2.66, 2.66, 2.66, 2.66]}, "next_atom_beyond_those_A": 3.8, "Voronoi_volume_A3": 13.3, "from_the_nearest_Rh_site_A": 0.0, "Bader_charge_e": 0.66}, "over_the_lowest_form_eV": {"r²SCAN": 0.0}}], "lowest_form_over_the_lowest_state_of_Si_here_eV": {"r²SCAN": 0.0, "PBEsol": 0.0, "RPBE": 0.0}}, {"defect": "Si in place of Rh, with one Rh vacancy", "searched": {"PET-MAD": {"starts": 20, "forms": 5, "paths": 9}, "r²SCAN": {"forms": 1, "paths": 2}}, "forms": [{"form": "A", "Si": {"neighbours_A": {"Rh": [2.6, 2.6, 2.6, 2.6, 2.66, 2.66, 2.68, 2.68, 2.68, 2.68, 2.69]}, "next_atom_beyond_those_A": 3.75, "Voronoi_volume_A3": 14.1, "from_the_nearest_Rh_site_A": 0.04, "Bader_charge_e": 0.65}, "emptiest_Rh_site_before_it_was_emptied": {"neighbours_A": {"Rh": [2.69, 2.69, 2.69, 2.69, 2.69, 2.69, 2.69, 2.69, 2.69, 2.69, 2.69, 2.69]}, "next_atom_beyond_those_A": 3.8, "Voronoi_volume_A3": 13.7}, "nearest_atom_to_that_site_now_A": 2.61, "Si_to_that_A": 2.65, "over_the_lowest_form_eV": {"r²SCAN": 0.0}}], "lowest_form_over_the_lowest_state_of_Si_here_eV": {"r²SCAN": 1.71, "PBEsol": 1.93, "RPBE": 1.59}, "main_hops": [{"hop": 1, "between_forms": ["A", "A"], "atoms_that_move_A": [["Si", 2.61]], "Si_at_the_top": {"neighbours_A": {"Rh": [2.32, 2.32, 2.32, 2.32]}, "next_atom_beyond_those_A": 2.96, "Voronoi_volume_A3": 16.3, "Bader_charge_e": 1.23}, "top_over_its_two_ends_eV": {"r²SCAN": [0.42, 0.42]}, "top_over_the_lowest_form_eV": {"r²SCAN": 0.42}}, {"hop": 2, "between_forms": ["A", "A"], "atoms_that_move_A": [["Rh", 2.55]], "Rh_at_the_top": {"neighbours_A": {"Si": [2.28], "Rh": [2.44, 2.51, 2.71, 2.71, 2.72]}, "next_atom_beyond_those_A": 3.19, "Voronoi_volume_A3": 17.2, "Bader_charge_e": -0.29}, "top_over_its_two_ends_eV": {"r²SCAN": [1.15, 1.15]}, "top_over_the_lowest_form_eV": {"r²SCAN": 1.15}}], "lowest_route_in_any_direction": {"hops_in_a_repeat": 4, "repeat_A": 2.69, "highest_hop": 2, "migration_barrier_eV": {"r²SCAN": 1.15, "PBEsol": 1.31, "RPBE": 1.03}}}, {"defect": "Si as an interstitial, or on a site beside an interstitial Rh atom", "not_calculated": "The learned potential put this defect's forms, and any routes that it found, over 1 eV above another's."}], "at_the_boundary": [{"defect": "Si on a site", "searched": {"PET-MAD": {"starts": 15, "forms": 3}, "r²SCAN": {"forms": 3}}, "forms": [{"form": "A", "Si": {"height_A": 2.19, "neighbours_A": {"Rh": [2.65, 2.65, 2.65, 2.65, 2.65, 2.65, 2.65, 2.65, 2.65, 2.67, 2.67, 2.67]}, "next_atom_beyond_those_A": 3.8, "Voronoi_volume_A3": 13.3, "from_the_nearest_Rh_site_A": 0.02, "Bader_charge_e": 0.68}, "over_the_lowest_form_eV": {"r²SCAN": 0.0}}, {"form": "B", "Si": {"height_A": 4.39, "neighbours_A": {"Rh": [2.65, 2.65, 2.65, 2.65, 2.65, 2.66, 2.66, 2.66, 2.66, 2.66, 2.66, 2.66]}, "next_atom_beyond_those_A": 3.8, "Voronoi_volume_A3": 13.3, "from_the_nearest_Rh_site_A": 0.01, "Bader_charge_e": 0.67}, "over_the_lowest_form_eV": {"r²SCAN": 0.08}}], "lowest_form_over_the_lowest_state_of_Si_here_eV": {"r²SCAN": 0.0, "PBEsol": 0.0, "RPBE": 0.0}}, {"defect": "Si in place of Rh, with one Rh vacancy", "searched": {"PET-MAD": {"starts": 59, "forms": 27, "paths": 80}, "r²SCAN": {"forms": 5, "paths": 3, "further_tops_looked_at": 4}}, "forms": [{"form": "A", "Si": {"height_A": 0.0, "neighbours_A": {"Rh": [2.59, 2.6, 2.6, 2.62, 2.67, 2.67, 2.67, 2.67, 2.67, 2.69, 2.69]}, "next_atom_beyond_those_A": 3.76, "Voronoi_volume_A3": 14.1, "from_the_nearest_Rh_site_A": 0.04, "Bader_charge_e": 0.63}, "emptiest_Rh_site_before_it_was_emptied": {"height_A": 0.0, "neighbours_A": {"Rh": [2.69, 2.69, 2.69, 2.69, 2.69, 2.69, 2.69, 2.69, 2.69, 2.69, 2.69, 2.69]}, "next_atom_beyond_those_A": 3.8, "Voronoi_volume_A3": 13.8}, "nearest_atom_to_that_site_now_A": 2.6, "Si_to_that_A": 2.65, "over_the_lowest_form_eV": {"r²SCAN": 0.0}}, {"form": "B", "Si": {"height_A": 2.16, "neighbours_A": {"Rh": [2.59, 2.59, 2.6, 2.6, 2.65, 2.66, 2.67, 2.67, 2.67, 2.68, 2.69]}, "next_atom_beyond_those_A": 3.76, "Voronoi_volume_A3": 14.0, "from_the_nearest_Rh_site_A": 0.05, "Bader_charge_e": 0.66}, "emptiest_Rh_site_before_it_was_emptied": {"height_A": 0.0, "neighbours_A": {"Rh": [2.69, 2.69, 2.69, 2.69, 2.69, 2.69, 2.69, 2.69, 2.69, 2.69, 2.69, 2.69]}, "next_atom_beyond_those_A": 3.8, "Voronoi_volume_A3": 13.8}, "nearest_atom_to_that_site_now_A": 2.61, "Si_to_that_A": 2.64, "over_the_lowest_form_eV": {"r²SCAN": 0.01}}, {"form": "C", "Si": {"height_A": 2.19, "neighbours_A": {"Rh": [2.58, 2.59, 2.59, 2.61, 2.66, 2.66, 2.67, 2.68, 2.68, 2.68, 2.7]}, "next_atom_beyond_those_A": 3.75, "Voronoi_volume_A3": 14.0, "from_the_nearest_Rh_site_A": 0.04, "Bader_charge_e": 0.67}, "emptiest_Rh_site_before_it_was_emptied": {"height_A": 2.2, "neighbours_A": {"Rh": [2.68, 2.68, 2.68, 2.69, 2.69, 2.69, 2.69, 2.69, 2.69, 2.69, 2.69, 2.69]}, "next_atom_beyond_those_A": 3.8, "Voronoi_volume_A3": 13.7}, "nearest_atom_to_that_site_now_A": 2.6, "Si_to_that_A": 2.65, "over_the_lowest_form_eV": {"r²SCAN": 0.01}}], "lowest_form_over_the_lowest_state_of_Si_here_eV": {"r²SCAN": 1.54, "PBEsol": 1.74, "RPBE": 1.43}, "main_hops": [{"hop": 1, "between_forms": ["C", "C"], "atoms_that_move_A": [["Si", 2.6]], "Si_at_the_top": {"height_A": 2.22, "neighbours_A": {"Rh": [2.31, 2.31, 2.32, 2.33]}, "next_atom_beyond_those_A": 2.94, "Voronoi_volume_A3": 16.3, "Bader_charge_e": 1.26}, "top_over_its_two_ends_eV": {"r²SCAN": [0.43, 0.43]}, "top_over_the_lowest_form_eV": {"r²SCAN": 0.44}}, {"hop": 2, "between_forms": ["C", "C"], "atoms_that_move_A": [["Rh", 2.5]], "Rh_at_the_top": {"height_A": 2.31, "neighbours_A": {"Si": [2.27], "Rh": [2.44, 2.51, 2.69, 2.69, 2.72]}, "next_atom_beyond_those_A": 3.16, "Voronoi_volume_A3": 17.1, "Bader_charge_e": -0.31}, "top_over_its_two_ends_eV": {"r²SCAN": [1.04, 1.04]}, "top_over_the_lowest_form_eV": {"r²SCAN": 1.05}}, {"hop": 3, "between_forms": ["C", "C"], "atoms_that_move_A": [["Rh", 2.52]], "Rh_at_the_top": {"height_A": 2.11, "neighbours_A": {"Si": [2.27], "Rh": [2.44, 2.51, 2.69, 2.69, 2.71]}, "next_atom_beyond_those_A": 3.18, "Voronoi_volume_A3": 17.1, "Bader_charge_e": -0.3}, "top_over_its_two_ends_eV": {"r²SCAN": [1.04, 1.04]}, "top_over_the_lowest_form_eV": {"r²SCAN": 1.05}}], "lowest_route_along_[1-10]": {"hops_in_a_repeat": 4, "repeat_A": {"[1-10]": 1.34, "[11-2]": 2.33}, "highest_hop": 3, "migration_barrier_eV": {"r²SCAN": 1.05, "PBEsol": 1.27, "RPBE": 0.97}}, "lowest_route_along_[11-2]": {"hops_in_a_repeat": 4, "repeat_A": {"[1-10]": 1.34, "[11-2]": 2.33}, "highest_hop": 3, "migration_barrier_eV": {"r²SCAN": 1.05, "PBEsol": 1.27, "RPBE": 0.97}}}, {"defect": "Si as an interstitial, or on a site beside an interstitial Rh atom", "not_calculated": "The learned potential put this defect's forms, and any routes that it found, over 1 eV above another's."}], "result": {"in the perfect crystal": {"carried_in_r²SCAN_by": "Si in place of Rh, with one Rh vacancy", "activation_energy_eV": {"r²SCAN": 2.86, "PBEsol": 3.24, "RPBE": 2.62}}, "along [1-10]": {"carried_in_r²SCAN_by": "Si in place of Rh, with one Rh vacancy", "activation_energy_eV": {"r²SCAN": 2.59, "PBEsol": 3.01, "RPBE": 2.4}}, "along [11-2]": {"carried_in_r²SCAN_by": "Si in place of Rh, with one Rh vacancy", "activation_energy_eV": {"r²SCAN": 2.59, "PBEsol": 3.01, "RPBE": 2.4}}, "segregation_energy_eV_negative_if_bound": {"r²SCAN": -0.07, "PBEsol": -0.07, "RPBE": -0.06}, "easiest_top_over_the_lowest_state_in_the_perfect_crystal_eV": {"r²SCAN": 2.52, "PBEsol": 2.94, "RPBE": 2.35}, "easiest_direction_less_the_perfect_crystal_eV": {"r²SCAN": -0.26, "PBEsol": -0.23, "RPBE": -0.21}, "agreement": "The methods agree on the sign. In r²SCAN, PBEsol and RPBE the activation energy is lower along the boundary. They span 0.05 eV, or 19% of the largest.", "with_the_segregation_energy_counted": {"about": "That difference plus the segregation energy is the change in the activation energy of the flux of Si, while it's dilute and in equilibrium with the perfect crystal. A strongly bound one soon fills its sites, and then gains less.", "easiest_direction_less_the_perfect_crystal_eV": {"r²SCAN": -0.33, "PBEsol": -0.3, "RPBE": -0.27}, "agreement": "The methods agree on the sign. In r²SCAN, PBEsol and RPBE that flux has a lower activation energy along the boundary. They span 0.06 eV, or 18% of the largest."}, "log10_rates": {"about": "The common logarithm of (kT/h) exp(−E/kT), per second, with that activation energy as E. The prefactor is assumed, and entropies and correlation are left out, so it may be off by a few powers of ten.", "at_100_C": {"easiest direction": {"r²SCAN": -22.1, "PBEsol": -27.8, "RPBE": -19.5, "spread": 8.3}, "perfect crystal": {"r²SCAN": -25.7, "PBEsol": -30.9, "RPBE": -22.5, "spread": 8.4}}, "at_400_C": {"easiest direction": {"r²SCAN": -6.2, "PBEsol": -9.4, "RPBE": -4.8, "spread": 4.6}, "perfect crystal": {"r²SCAN": -8.3, "PBEsol": -11.1, "RPBE": -6.5, "spread": 4.6}}}}, "structures": {"of": "Si in place of Rh, with one Rh vacancy, at the boundary, relaxed in r²SCAN", "cell_A": [[8.0623, 4.6548, 0.0], [-8.0623, 4.6548, 0.0], [0.0, 0.0, 26.3366]], "boundary_at_z_A": 13.17, "symbols": "Rh Rh Rh Rh Rh Rh Rh Rh Rh Rh Rh Rh Rh Rh Rh Rh Rh Rh Rh Rh Rh Rh Rh Rh Rh Rh Rh Rh Rh Rh Rh Rh Rh Rh Rh Rh Rh Rh Rh Rh Rh Rh Rh Rh Rh Rh Rh Rh Rh Rh Rh Rh Rh Rh Rh Rh Rh Rh Rh Rh Rh Rh Rh Rh Rh Rh Rh Rh Rh Rh Rh Rh Rh Rh Rh Rh Rh Rh Rh Rh Rh Rh Rh Rh Rh Rh Rh Rh Rh Rh Rh Rh Rh Rh Rh Rh Rh Rh Rh Rh Rh Rh Rh Rh Rh Rh Rh Rh Rh Rh Rh Rh Rh Rh Rh Rh Rh Rh Rh Rh Rh Rh Rh Rh Rh Rh Rh Rh Rh Rh Rh Rh Rh Rh Rh Rh Rh Rh Rh Rh Rh Rh Si", "lowest_form_A": [[-3.36, 5.82, 0.0], [-2.02, 3.49, 0.0], [-0.67, 5.82, 0.0], [0.67, 8.15, 0.0], [0.67, 3.49, 0.0], [2.02, 5.82, 0.0], [3.36, 8.15, 0.0], [2.02, 1.16, 0.0], [3.36, 3.49, 0.0], [4.7, 5.82, 0.0], [6.05, 3.49, 0.0], [7.39, 5.82, 0.0], [-4.7, 5.04, 2.2], [-2.02, 6.59, 4.4], [-3.36, 5.82, 6.6], [-4.7, 5.04, 8.8], [-2.03, 6.57, 11.0], [-2.03, 6.57, 15.34], [-4.7, 5.04, 17.54], [-3.36, 5.82, 19.74], [-2.02, 6.59, 21.94], [-4.7, 5.04, 24.13], [-3.36, 2.72, 2.2], [-0.67, 4.26, 4.4], [-2.02, 3.49, 6.6], [-3.36, 2.71, 8.79], [-0.69, 4.25, 11.0], [-0.69, 4.25, 15.33], [-3.36, 2.71, 17.54], [-2.02, 3.49, 19.74], [-0.67, 4.26, 21.94], [-3.36, 2.72, 24.13], [-2.02, 5.04, 2.2], [0.67, 6.59, 4.4], [-0.68, 5.82, 6.59], [-2.02, 5.04, 8.8], [0.66, 6.59, 10.99], [-0.75, 5.76, 13.17], [0.66, 6.59, 15.35], [-2.02, 5.04, 17.53], [-0.68, 5.82, 19.74], [0.67, 6.59, 21.94], [-2.02, 5.04, 24.13], [-0.67, 7.37, 2.21], [2.01, 8.92, 4.4], [0.66, 8.14, 6.6], [-0.67, 7.37, 8.79], [2.01, 8.92, 10.98], [0.66, 8.14, 13.17], [2.01, 8.92, 15.36], [-0.67, 7.36, 17.55], [0.66, 8.14, 19.74], [2.01, 8.92, 21.94], [-0.67, 7.37, 24.13], [-0.67, 2.72, 2.2], [2.01, 4.26, 4.4], [0.67, 3.49, 6.6], [-0.68, 2.71, 8.79], [2.01, 4.26, 10.99], [0.64, 3.48, 13.17], [2.01, 4.26, 15.35], [-0.68, 2.71, 17.54], [0.67, 3.49, 19.74], [2.01, 4.27, 21.94], [-0.67, 2.71, 24.13], [0.67, 5.04, 2.21], [3.36, 6.59, 4.4], [2.01, 5.81, 6.6], [0.66, 5.04, 8.8], [3.37, 6.61, 10.99], [2.01, 5.83, 13.17], [3.38, 6.61, 15.35], [0.66, 5.04, 17.54], [2.01, 5.81, 19.73], [3.36, 6.59, 21.94], [0.67, 5.04, 24.13], [2.01, 7.37, 2.21], [4.7, 8.92, 4.4], [3.36, 8.14, 6.59], [2.02, 7.37, 8.8], [4.72, 8.93, 11.05], [3.41, 8.18, 13.17], [4.72, 8.93, 15.29], [2.02, 7.37, 17.54], [3.36, 8.14, 19.74], [4.7, 8.92, 21.94], [2.01, 7.37, 24.13], [0.67, 0.39, 2.21], [3.36, 1.94, 4.4], [2.02, 1.16, 6.6], [0.67, 0.39, 8.8], [3.37, 1.93, 11.0], [2.02, 1.15, 13.17], [3.37, 1.93, 15.34], [0.67, 0.39, 17.54], [2.02, 1.16, 19.73], [3.36, 1.94, 21.94], [0.67, 0.39, 24.13], [2.02, 2.71, 2.21], [4.7, 4.27, 4.4], [3.36, 3.49, 6.59], [2.01, 2.72, 8.79], [4.7, 4.27, 10.98], [3.38, 3.47, 13.17], [4.7, 4.27, 15.36], [2.0, 2.72, 17.55], [3.36, 3.49, 19.74], [4.7, 4.27, 21.94], [2.01, 2.71, 24.13], [3.36, 5.04, 2.21], [6.04, 6.59, 4.39], [4.7, 5.82, 6.6], [3.36, 5.04, 8.8], [6.04, 6.61, 11.01], [4.71, 5.84, 13.17], [6.04, 6.61, 15.33], [3.36, 5.04, 17.54], [4.7, 5.82, 19.74], [6.04, 6.59, 21.94], [3.36, 5.04, 24.13], [4.7, 2.71, 2.2], [7.39, 4.26, 4.4], [6.04, 3.49, 6.6], [4.7, 2.71, 8.8], [7.38, 4.26, 10.99], [6.01, 3.46, 13.17], [7.38, 4.26, 15.35], [4.7, 2.71, 17.54], [6.04, 3.49, 19.73], [7.39, 4.26, 21.94], [4.7, 2.71, 24.13], [6.05, 5.04, 2.21], [8.73, 6.59, 4.4], [7.39, 5.82, 6.59], [6.04, 5.04, 8.8], [8.72, 6.6, 10.99], [7.36, 5.84, 13.17], [8.72, 6.6, 15.35], [6.04, 5.04, 17.54], [7.39, 5.82, 19.74], [8.73, 6.59, 21.94], [6.04, 5.04, 24.13], [-3.36, 5.78, 13.17]], "top_of_the_easiest_route_A": [[-3.36, 5.82, 0.0], [-2.02, 3.49, 0.0], [-0.67, 5.82, 0.0], [0.67, 8.15, 0.0], [0.67, 3.49, 0.0], [2.02, 5.82, 0.0], [3.36, 8.15, 0.0], [2.02, 1.16, 0.0], [3.36, 3.49, 0.0], [4.7, 5.82, 0.0], [6.05, 3.49, 0.0], [7.39, 5.82, 0.0], [-4.7, 5.05, 2.2], [-2.02, 6.61, 4.38], [-3.37, 5.84, 6.56], [-4.7, 5.04, 8.79], [-3.35, 5.75, 13.14], [-2.02, 6.57, 15.35], [-4.71, 5.02, 17.55], [-3.36, 5.8, 19.75], [-2.02, 6.58, 21.95], [-4.7, 5.03, 24.14], [-3.36, 2.72, 2.2], [-0.67, 4.28, 4.38], [-2.02, 3.5, 6.58], [-3.35, 2.75, 8.84], [-2.02, 3.43, 13.24], [-0.67, 4.23, 15.36], [-3.36, 2.69, 17.56], [-2.02, 3.47, 19.75], [-0.67, 4.25, 21.95], [-3.36, 2.71, 24.14], [-2.02, 5.05, 2.2], [0.67, 6.61, 4.38], [-0.66, 5.84, 6.56], [-2.02, 5.07, 8.65], [0.58, 6.51, 10.97], [-0.7, 5.75, 13.14], [0.66, 6.56, 15.35], [-2.02, 5.02, 17.55], [-0.68, 5.8, 19.75], [0.67, 6.58, 21.95], [-2.02, 5.03, 24.14], [-0.67, 7.38, 2.2], [2.01, 8.93, 4.39], [0.68, 8.16, 6.58], [-0.67, 7.37, 8.78], [2.04, 8.91, 10.98], [0.66, 8.11, 13.17], [2.01, 8.89, 15.36], [-0.68, 7.34, 17.55], [0.67, 8.13, 19.75], [2.01, 8.91, 21.95], [-0.67, 7.36, 24.14], [-0.67, 2.72, 2.2], [2.01, 4.28, 4.39], [0.66, 3.5, 6.59], [-0.69, 2.75, 8.84], [1.98, 4.26, 10.98], [0.65, 3.48, 13.15], [2.01, 4.23, 15.36], [-0.68, 2.69, 17.56], [0.67, 3.47, 19.75], [2.01, 4.25, 21.95], [-0.67, 2.71, 24.14], [0.67, 5.05, 2.2], [3.35, 6.6, 4.4], [2.01, 5.83, 6.6], [0.66, 5.04, 8.79], [3.35, 6.66, 10.98], [2.0, 5.79, 13.16], [3.35, 6.56, 15.36], [0.67, 5.02, 17.55], [2.01, 5.8, 19.75], [3.36, 6.58, 21.95], [0.67, 5.03, 24.14], [2.02, 7.38, 2.2], [4.7, 8.93, 4.38], [3.36, 8.16, 6.59], [2.02, 7.39, 8.8], [6.04, 9.34, 11.06], [3.36, 8.13, 13.15], [4.69, 8.89, 15.36], [2.01, 7.34, 17.55], [3.36, 8.13, 19.75], [4.7, 8.91, 21.95], [2.01, 7.36, 24.14], [0.67, 0.4, 2.2], [3.35, 1.95, 4.38], [2.01, 1.18, 6.6], [0.67, 0.41, 8.8], [3.44, 1.85, 10.97], [2.02, 1.14, 13.16], [3.36, 1.91, 15.35], [0.67, 0.36, 17.55], [2.01, 1.14, 19.75], [3.36, 1.92, 21.95], [0.67, 0.38, 24.13], [2.01, 2.72, 2.2], [4.7, 4.29, 4.4], [3.34, 3.51, 6.58], [2.01, 2.73, 8.8], [4.68, 4.28, 10.97], [3.35, 3.46, 13.17], [4.69, 4.24, 15.37], [2.01, 2.69, 17.55], [3.36, 3.47, 19.75], [4.7, 4.25, 21.95], [2.01, 2.71, 24.14], [3.36, 5.05, 2.2], [6.04, 6.61, 4.39], [4.7, 5.84, 6.6], [3.35, 5.07, 8.8], [6.04, 6.62, 11.0], [4.69, 5.8, 13.17], [6.04, 6.54, 15.4], [3.35, 5.02, 17.55], [4.7, 5.8, 19.75], [6.04, 6.58, 21.95], [3.36, 5.03, 24.13], [4.7, 2.72, 2.2], [7.39, 4.29, 4.4], [6.04, 3.5, 6.59], [4.7, 2.72, 8.78], [7.4, 4.28, 10.97], [6.04, 3.46, 13.15], [7.39, 4.24, 15.37], [4.7, 2.68, 17.55], [6.04, 3.47, 19.75], [7.39, 4.25, 21.95], [4.7, 2.71, 24.14], [6.05, 5.05, 2.2], [8.74, 6.6, 4.4], [7.38, 5.84, 6.6], [6.04, 5.07, 8.79], [8.74, 6.66, 10.98], [7.39, 5.8, 13.17], [8.74, 6.56, 15.36], [6.04, 5.01, 17.56], [7.39, 5.8, 19.75], [8.73, 6.58, 21.95], [6.04, 5.03, 24.14], [-2.02, 6.95, 10.92]]}, "run_times": ["search for forms and paths on the learned potential PET-MAD, 11 runs (107 to 144 atoms): 3 to 1,199 s each on 8 vCPUs (AMD EPYC, Intel Xeon).", "search for forms and paths on the learned potential PET-MAD, 2 runs (143 to 145 atoms): 317 to 1,258 s each on 16 vCPUs (AMD EPYC, Intel Xeon).", "force constants on the learned potential PET-MAD, from which DFT's optimiser starts, 7 runs (143 to 144 atoms): 35 to 103 s each on 8 vCPUs (AMD EPYC, Intel Xeon).", "r²SCAN relaxations of forms, paths and saddles in the DFT code, 8 runs (143 to 144 atoms): 13 to 51 s each on one H100.", "r²SCAN single point, with a search for lower electronic states, in the DFT code, 12 runs (107 to 144 atoms): 34 to 69 s each on one H100.", "PBEsol stresses of the perfect crystal, for its lattice, in the DFT code (1 atoms): 6 s on 16 vCPUs (AMD EPYC).", "PBEsol single point, with a search for lower electronic states, in the DFT code, 5 runs (143 to 144 atoms): 26 to 33 s each on one H100.", "RPBE stresses of the perfect crystal, for its lattice, in the DFT code (1 atoms): 5 s on 16 vCPUs (AMD EPYC).", "RPBE single point, with a search for lower electronic states, in the DFT code, 5 runs (143 to 144 atoms): 28 to 35 s each on one H100.", "r²SCAN single point, with a search for lower electronic states, in the DFT code, 2 runs (108 to 144 atoms): 39 to 54 s each on one H200.", "PBEsol single point, with a search for lower electronic states, in the DFT code (144 atoms): 29 s on one H200.", "RPBE single point, with a search for lower electronic states, in the DFT code (144 atoms): 31 s on one H200.", "r²SCAN relaxations of forms, paths and saddles in the DFT code, 4 runs (107 to 108 atoms): 261 to 552 s each on 8 vCPUs (AMD EPYC, Intel Xeon).", "PBEsol single point, with a search for lower electronic states, in the DFT code, 4 runs (107 to 108 atoms): 139 to 1,572 s each on 8 vCPUs (AMD EPYC, AMD EPYC 9755, Intel Xeon).", "RPBE single point, with a search for lower electronic states, in the DFT code, 4 runs (107 to 108 atoms): 259 to 553 s each on 8 vCPUs (AMD EPYC, Intel Xeon)."]}